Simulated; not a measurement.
{"formula": "Fr3Sb5O9", "space_group": "P31m", "property": "Bader charges", "method": {"name": "r²SCAN+rVV10, with Bader's analysis of the density", "program": "our DFT code", "known_error": "In our tests on over 100 crystals, our DFT code's and VASP's mean charges of an element differed by 0.01 e in the median, and by about 0.3 e at most, in perchlorates, where our DFT code's match a calculation with all the electrons."}, "notes": ["Sites are numbered by element in the order of the structure's list, and are given only where an element's atoms differ by 0.05 e or more.", "A Bader charge is not an oxidation state: in a salt it's usually smaller, and in an alloy it also counts how the atoms share the space.", "Our own script averages the atoms' charges, and gives any maximum of the density on a bond between two like atoms of a non-metal or metalloid to those atoms.", "The values leave out spin–orbit coupling.", "The remaining notes are on the crystal's structure and ground state.", "Nearly all the compounds of Fr from which the hull is built are copies of like elements' compounds, so a missing competing phase is likelier than usual.", "The gap in r²SCAN+rVV10 is typically 20 to 30% too narrow, by our tests."], "values": {"mean_charges_e": {"Fr": 0.88, "Sb": 1.8, "O": -1.3}, "charges_of_unlike_sites_e": {"Sb1": 1.84, "Sb2": 1.78}, "mean_basin_volumes_Å3": {"Fr": 42.6, "Sb": 25.6, "O": 18.7}}, "structure": {"cell": {"a": 9.034, "c": 6.172}, "sites": [["Fr", "3c", 0.3828, 0, 0], ["Sb", "2b", "1/3", "2/3", 0.4673], ["Sb", "3c", 0.7516, 0, 0.5196], ["O", "3c", 0.6741, 0, 0.2377], ["O", "6d", 0.1872, 0.7212, 0.6455]], "relaxed_in": "r²SCAN+rVV10", "starting_structure": "a guess, made by putting other elements into another crystal's structure, with its cell estimated from like compounds, by learned potentials and a fit to DFT's volumes"}, "ground_state": {"method": "r²SCAN+rVV10", "program": "our DFT code", "energy_above_hull_meV_per_atom": 61, "magnetic_order": "none"}, "notes_on_the_results": {"notes": ["The basins leave out 3% of the cell, where the density is under 0.001 electrons per bohr³."]}, "run_times": {"this_property": ["Our DFT code, r²SCAN+rVV10 single point with Bader charges (17 atoms, 96 k-points): 2.6 min on 4 vCPUs (Intel Xeon)."]}}